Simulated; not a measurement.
{"property": "nucleation of a metal on a surface: a small cluster, flat against heaped", "metal": "Nb", "atoms": 6, "substrate": "bare β-Si₃N₄(0001)", "series": ["Nb clusters on bare β-Si₃N₄(0001), by the number of atoms", "Clusters of 6 atoms on bare β-Si₃N₄(0001), by the metal", "Clusters of 6 Nb atoms, by the substrate"], "slab": "The slab was cut from the bulk crystal, with five atomic planes. Its lowest layers are held at the bulk's places, and their cut bonds are capped with H. Its top was annealed with the learned potential PET-MAD-S 1.6, and r²SCAN+rVV10 then chose among several forms. Its cell has 123 atoms. This is the cleaved face, whose threefold Si and twofold N atoms have states in the gap. The crystal's own narrow channels run straight through the slab, to its held back. So a structure in which the slab's atoms have moved far can count some of that gain as binding.", "method": "Plane-wave PAW DFT, with a dipole correction, a 2×2 k-mesh and 0.03 eV of Gaussian smearing, from which the energies are extrapolated to none. r²SCAN+rVV10 (cutoff 510 eV) chose the structures. PBEsol (510 eV) and rev-vdW-DF2 (510 eV) relaxed those again wherever they give a value, with no wider search. All are on r²SCAN+rVV10's lattice. HSE06+D3(BJ) (510 eV) gives single points on r²SCAN+rVV10's structures. In the DFT code each final energy had a search for lower electronic states with collinear spins, which doesn't try every magnetic order. There is no spin–orbit, zero-point or thermal term, and no vibrations were calculated. The free atom is in each method's lowest state, which needn't be the real atom's.", "search": "The learned potentials PET-MAD-S v1.6.0 and PET-OMat-S v1.0.0 (with D3) and a third one relaxed 550 random, grown and altered starts, and any that split or came within 4.3 Å of its periodic image was dropped. r²SCAN+rVV10 at 450 eV on a 1×1 k-mesh shifted off Γ began to relax 24 of their low structures, and went on with 6, of which 3 had the full settings. A potential also chose some of the relaxations' steps, but every structure here ends on DFT's own forces (at most 0.06 eV/Å, or 0.08 in the other relaxed methods).", "definitions": "A cluster is heaped if an atom sits on top of others, or stands over 1.2 Å above one and clearly further from the slab, so an upright one counts. Any other is called flat, and can be tilted, puckered or even three-dimensional. Either may be a saddle. One under which a bond of the slab has parted counts apart, as reacted. Reactions, alloying and defects weren't searched for. But for their difference, the energies are of the lower of flat and heaped, and a positive binding is a gain.", "known_errors": "This method missed our own marks against measurements. In r²SCAN+rVV10, dimers' binding on metals had a median error of 47% (0.09 eV; always guessing the measured median gives 34%), too strong in 6 of 14, with the right sign in 10 of 11 changes over 0.1 eV. Lone atoms' binding, nearly all on metals, had a median error of 26% (0.53 eV; always guessing the measured median gives 15%), too strong in 21 of 26, with the right sign in 48 of 62 changes over 0.1 eV. Whether the flat cluster of six is the lower gave the observed wetting in 50 of 59 pairs, and wrongly said 'wets' in 9 and 'does not wet' in 0, while guessing that metals alone are wetted gets 50. No nitride, silica or passivated face was among these. A search of twice the effort from another seed, on 25 random pairs of this sort, ended over 0.1 eV lower for 8 of 129 structures and as much higher for 1 (by at most 1.2 eV, or 11% of that one's binding against free atoms). It found 6 forms that the first hadn't, and missed 3. With a denser mesh (and a metal one layer thicker) or a wider sheet, the binding per atom of 12 clusters of four against free atoms moved by at most 0.09 eV (2%). Heaped less flat moved by at most 0.11 eV (10% of its mean size), but for one case whose new search missed the lowest heap, by 2.0 eV.", "doubts": ["Some of these results are doubtful; see the notes after them."], "note": "Its flat form's atoms differ in height by 0.9 Å, so that form isn't a level layer. Its heaped form reaches 1.4 Å deeper than the flat one, into the surface or a hollow of it, and so isn't a mound on top.", "energies_eV": {"heaped less flat, for the whole cluster (positive if flat is lower)": {"r²SCAN+rVV10": -0.04, "rev-vdW-DF2": -0.34, "HSE06+D3(BJ)": -0.27}, "binding per atom, against lone adatoms": {"r²SCAN+rVV10": -0.56, "rev-vdW-DF2": -0.49, "HSE06+D3(BJ)": -0.42}, "binding of the last atom, against a lone adatom": {"r²SCAN+rVV10": -1.34, "rev-vdW-DF2": -1.25}, "energy per atom over the bulk metal": {"r²SCAN+rVV10": 0.37, "rev-vdW-DF2": 0.42}, "binding per atom, against free atoms": {"r²SCAN+rVV10": 6.39, "rev-vdW-DF2": 6.93, "HSE06+D3(BJ)": 6.52}, "binding against two clusters, of 4 and 2 atoms": {"r²SCAN+rVV10": -1.43, "HSE06+D3(BJ)": -1.91}, "binding against two clusters, of 3 and 3 atoms": {"r²SCAN+rVV10": -0.71, "rev-vdW-DF2": -0.74}}, "agreement_on_the_sign": {"heaped less flat, for the whole cluster (positive if flat is lower)": "too close to tell, as a value is within 0.05 eV of zero", "binding per atom, against lone adatoms": "all 3 methods agree"}, "changes_of_form": ["In PBEsol the heaped cluster reacted with the surface."], "structures_in_r²SCAN+rVV10": {"surface_cell_ang": [[13.16, 0.0], [-6.58, 11.4]], "flat": {"shape": "three-dimensional", "raised_atoms": 0, "distances_between_neighbours_ang": [2.5, 2.51, 2.57, 2.58, 2.77, 3.04], "each_atom's_nearest_in_the_slab_ang": ["N 2.11", "N 2.05, N 2.12", "N 2.15, N 2.28, N 2.35", "N 2.11", "N 2.06", "N 2.00"], "heights_over_the_clean_slab's_highest_atom_but_H_ang": [1.48, 0.69, 0.53, 1.45, 1.3, 1.35], "largest_move_of_a_slab_atom_but_H_ang": 0.55, "bader_charge_e": 4.7, "atoms'_Hirshfeld_moments_muB": [0.8, 1.1, 1.5, -0.5, -0.7, -0.5], "moment_of_the_cell_muB": 2.0, "highest_filled_and_lowest_empty_level_on_the_mesh_from_the_vacuum_eV": [-4.05, -3.4], "binding_within_the_cluster_lifted_off_and_frozen_eV": 11.91, "binding_of_that_frozen_cluster_to_the_slab_eV": 26.42, "distance_to_its_periodic_image_ang": 6.1, "atoms_from_its_middle_ang": ["Nb -2.33 1.68 0.35", "Nb -4.67 2.10 -0.44", "Nb 0.04 1.93 -0.60", "Nb 1.65 -0.48 0.32", "Nb 3.74 -1.99 0.17", "Nb 1.56 -3.24 0.21"], "nearest_slab_atoms_ang": ["N 0.43 -3.31 -1.43", "N -4.38 3.89 -1.40", "N 4.61 -2.99 -1.40", "N 2.08 0.67 -1.40", "N -1.62 0.88 -1.47", "N -5.93 0.69 -1.38", "N 0.27 1.92 -2.87", "N 0.42 4.12 -1.37", "Si -6.91 2.10 -1.40", "Si 3.78 0.21 -1.29", "Si -2.88 -0.35 -1.27", "Si -0.08 -1.65 -1.32", "Si 3.52 -4.33 -1.29", "Si -2.66 3.83 -1.26", "Si -1.46 1.72 -2.96", "Si 0.99 3.52 -2.87", "Si 1.27 0.48 -2.89", "N -6.49 2.94 -2.89", "Si 0.92 -4.17 -2.82", "Si -5.35 4.24 -2.79", "Si 5.12 -2.11 -2.78", "N 4.36 -0.52 -2.80"]}, "heaped": {"shape": "three-dimensional", "raised_atoms": 3, "distances_between_neighbours_ang": [2.47, 2.55, 2.57, 2.64, 2.64, 2.89, 2.92, 2.95, 2.99], "each_atom's_nearest_in_the_slab_ang": ["N 2.27, N 2.34, N 2.39, N 2.43, N 2.46, N 2.47", "N 2.20", "N 2.08", "N 2.11", "N 2.12, N 2.27, N 2.29", "N 2.06"], "heights_over_the_clean_slab's_highest_atom_but_H_ang": [-0.89, 1.5, 1.5, 1.36, 0.51, 1.48], "largest_move_of_a_slab_atom_but_H_ang": 0.55, "bader_charge_e": 4.81, "atoms'_Hirshfeld_moments_muB": [0.1, -0.2, 1.1, -0.5, 0.1, 0.9], "moment_of_the_cell_muB": 2.0, "highest_filled_and_lowest_empty_level_on_the_mesh_from_the_vacuum_eV": [-4.06, -3.43], "binding_within_the_cluster_lifted_off_and_frozen_eV": 16.03, "binding_of_that_frozen_cluster_to_the_slab_eV": 22.33, "distance_to_its_periodic_image_ang": 8.2, "atoms_from_its_middle_ang": ["Nb -1.41 -0.17 -1.80", "Nb 0.27 -0.06 0.59", "Nb -2.26 1.34 0.59", "Nb -2.11 -1.20 0.45", "Nb 2.91 -1.08 -0.40", "Nb 2.60 1.17 0.57"], "nearest_slab_atoms_ang": ["N 3.08 2.20 -1.14", "N -1.60 2.03 -1.25", "N -3.32 -1.42 -1.27", "N 4.84 -1.49 -1.15", "N 0.77 -1.17 -1.25", "N 2.99 -0.20 -2.49", "N -1.22 -2.42 -2.58", "N -3.50 0.82 -2.58", "N 0.47 1.16 -2.64", "Si 0.15 1.93 -0.98", "Si 4.06 -1.63 -2.68", "Si -0.29 -2.55 -0.91", "Si -4.09 0.12 -0.96", "Si 2.56 -3.75 -1.10", "Si 1.27 -0.37 -2.69", "Si -2.99 -2.43 -2.60", "Si -2.62 2.35 -2.60", "N 2.93 -2.91 -2.67", "Si 2.49 3.85 -1.08", "Si 3.65 1.45 -2.56", "N -1.66 2.24 -4.07", "N 0.75 -1.19 -4.10", "N -3.40 -1.55 -4.07"]}}, "states_in_HSE06+D3(BJ)": {"flat": {"moment_of_the_cell_muB": 2.0, "highest_filled_and_lowest_empty_level_on_the_mesh_from_the_vacuum_eV": [-4.15, -3.04]}, "heaped": {"moment_of_the_cell_muB": 2.0, "highest_filled_and_lowest_empty_level_on_the_mesh_from_the_vacuum_eV": [-4.16, -3.15]}, "clean slab": {"band_edges_from_the_vacuum_on_a_3x3_mesh_through_Gamma_eV": [-6.75, -3.02]}, "D3's_part_of_heaped_less_flat_which_can_jump_with_coordination_eV": -0.35}, "lone_adatom": {"binding_against_the_free_atom_eV": {"r²SCAN+rVV10": 6.96, "PBEsol": 7.72, "rev-vdW-DF2": 7.42, "HSE06+D3(BJ)": 6.94}, "in_r²SCAN+rVV10": {"each_atom's_nearest_in_the_slab_ang": ["N 2.06, N 2.08, N 2.23"], "heights_over_the_clean_slab's_highest_atom_but_H_ang": [0.44], "largest_move_of_a_slab_atom_but_H_ang": 0.49, "bader_charge_e": 1.7, "atoms'_Hirshfeld_moments_muB": [1.0], "moment_of_the_cell_muB": 1.0, "highest_filled_and_lowest_empty_level_on_the_mesh_from_the_vacuum_eV": [-5.45, -4.26]}}, "free_atom's_unpaired_electrons": {"r²SCAN+rVV10": 5.0, "PBEsol": 5.0, "rev-vdW-DF2": 5.0, "HSE06+D3(BJ)": 5.0}, "bulk_metal_cohesive_energy_eV": {"r²SCAN+rVV10": 6.76, "PBEsol": 7.7, "rev-vdW-DF2": 7.34}, "clean_slab_in_r²SCAN+rVV10": {"band_edges_from_the_vacuum_on_a_3x3_mesh_through_Gamma_eV": [-6.19, -3.34]}, "other_runs": "Those of the lone adatom, the clean slab and the other references are in this pair's record of two atoms, and each smaller cluster's in its own.", "notes_on_the_results": {"doubts": ["An atom of the heaped cluster of 5 lies 0.8 Å below the slab's highest atom but H, and so in the surface or a hollow of it.", "An atom of the heaped cluster lies 0.9 Å below the slab's highest atom but H, and so in the surface or a hollow of it.", "With 1 Nb a reacted structure lies lower in r²SCAN+rVV10, so the intact ones that the energies use are only metastable.", "The program questioned the state or energy of the free atom in PBEsol (fractionally_occupied_shell) and the free atom in rev-vdW-DF2 (fractionally_occupied_shell)."]}, "run_times": ["relaxations with a learned potential, and not DFT, 5 runs (129 atoms): 1 to 37 s each on one shared H100.", "search for a cluster's structures on the learned potential PET-MAD-S v1.6.0 (129 atoms): 2,017 s on 8 vCPUs (AMD EPYC).", "search for a cluster's structures on the learned potential PET-OMat-S v1.0.0 (129 atoms): 714 s on 8 vCPUs (AMD EPYC).", "r²SCAN+rVV10 points of a first look at a cluster, in the DFT code, 7 runs (129 atoms): 16 to 41 s each on one H100.", "r²SCAN+rVV10 points of a first look at a cluster (first steps chosen on PET-OMat-S v1.0.0, corrected to them), in the DFT code, 8 runs (129 atoms): 24 to 31 s each on one H100.", "r²SCAN+rVV10 points of a first look at a cluster (first steps chosen on PET-MAD-S v1.6.0, corrected to them), in the DFT code, 9 runs (129 atoms): 27 to 38 s each on one H100.", "r²SCAN+rVV10 points that relax a cluster (first steps chosen on PET-MAD-S v1.6.0, corrected to them), in the DFT code, 3 runs (129 atoms): 18 to 49 s each on one H100.", "r²SCAN+rVV10 points that relax a cluster, in the DFT code (129 atoms): 27 s on one H100.", "r²SCAN+rVV10 points that relax a cluster (first steps chosen on PET-OMat-S v1.0.0, corrected to them), in the DFT code, 2 runs (129 atoms): 43 to 51 s each on one H100.", "r²SCAN+rVV10 points that relax a cluster, with the search for lower states (first steps chosen on PET-MAD-S v1.6.0, corrected to them), in the DFT code, 2 runs (129 atoms): 104 to 155 s each on one H100.", "r²SCAN+rVV10 points that relax a cluster, with the search for lower states (first steps chosen on PET-OMat-S v1.0.0, corrected to them), in the DFT code (129 atoms): 112 s on one H100.", "PBEsol points that relax a cluster, with the search for lower states (first steps chosen on PET-MAD-S v1.6.0, corrected to them), in the DFT code (129 atoms): 52 s on one H100.", "rev-vdW-DF2 points that relax a cluster, with the search for lower states (first steps chosen on PET-MAD-S v1.6.0, corrected to them), in the DFT code (129 atoms): 43 s on one H100.", "HSE06+D3(BJ) single point of a cluster on its slab, with the search for lower states, in the DFT code, 2 runs (129 atoms): 125 to 153 s each on one H100.", "r²SCAN+rVV10 single points of a cluster lifted off its slab, with the search for lower states, in the DFT code, 2 runs (6 atoms): 35 to 52 s each on one H100.", "PBEsol points that relax a cluster, with the search for lower states (first steps chosen on PET-OMat-S v1.0.0, corrected to them), in the DFT code (129 atoms): 77 s on one H100.", "rev-vdW-DF2 points that relax a cluster, with the search for lower states (first steps chosen on PET-OMat-S v1.0.0, corrected to them), in the DFT code (129 atoms): 74 s on one H100."]}